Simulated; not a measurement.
{"formula": "LaScPd2Sn2", "space_group": "P-3m1", "property": "Bader charges", "method": {"name": "r²SCAN, with Bader's analysis of the density", "program": "our DFT code", "known_error": "In our tests on over 100 crystals, our DFT code's and VASP's mean charges of an element differed by 0.01 e in the median, and by about 0.3 e at most, in perchlorates, where our DFT code's match a calculation with all the electrons."}, "notes": ["A Bader charge is not an oxidation state: in a salt it's usually smaller, and in an alloy it also counts how the atoms share the space.", "Our own script averages the atoms' charges, and gives any maximum of the density on a bond between two like atoms of a non-metal or metalloid to those atoms.", "Electrons between the atoms, as in an electride, count as an atom's unless the density has a maximum there.", "The values leave out spin–orbit coupling."], "values": {"mean_charges_e": {"La": 1.56, "Sc": 1.59, "Pd": -1.12, "Sn": -0.45}, "mean_basin_volumes_Å3": {"La": 24.2, "Sc": 11.4, "Pd": 23.9, "Sn": 26.3}}, "structure": {"cell": {"a": 4.616, "c": 7.366}, "sites": [["La", "1a", 0, 0, 0], ["Sc", "1b", 0, 0, 0.5], ["Pd", "2d", "1/3", "2/3", 0.3253], ["Sn", "2d", "1/3", "2/3", 0.7174]], "relaxed_in": "r²SCAN", "starting_structure": "a guess, made by putting other elements into a known structure and scaling its cell"}, "ground_state": {"method": "r²SCAN", "program": "our DFT code", "energy_above_hull_meV_per_atom": 0, "magnetic_order": "none"}, "run_times": {"this_property": ["Our DFT code, r²SCAN single point with Bader charges (6 atoms, 847 k-points): 21 s on 4 vCPUs (AMD EPYC)."]}}